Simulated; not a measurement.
{"material": "P6₃/mmc MoTe₂(0001) on F-43m InSb(111)A", "family": "junctions of semiconductors and insulators", "design": {"substrate": "InSb", "film": "MoTe2", "fit": 1}, "method": "One abrupt interface between two stoichiometric slabs in vacuum, at 0 K, with the film strained to the substrate. Indices are on the axes of each space group's standard setting. Each crystal was relaxed beforehand in r²SCAN+rVV10 in VASP. The learned potential PET-MAD ranked its faces and endings, and with D3 chose the arrangement, and but for magnetic metals and some other magnets set the film's thinning and inner displacements and each slab's far face, which DFT holds as they are. r²SCAN+rVV10 in our DFT code (PAW, 480 eV, dipole correction) relaxed up to 6 Å on each side of the interface, and the same atoms of each slab alone, for up to three pairs of endings. The values are those of the pair with the highest work of separation less the cost of its two cuts, which is the potential's less what the bare slabs gain in DFT. Band edges are those of the unstrained bulk crystals in HSE06, plus any spin–orbit shift from r²SCAN in VASP, lined up by the atoms' potentials in each slab's middle, and followed to the interface along any field there.", "check_against_measurements": {"summary": "The valence offsets were compared with published measurements on 103 pairs, whatever face was measured, and the conduction offsets on 40, many of them derived from measured gaps. They were 0.91 and 0.93 eV off (root mean square). Half of the valence offsets were within 0.38 eV, but 19 missed by over 1 eV, and the worst by 3.9 eV. Sorted afterwards, those with a face that is said to be made neutral by a partly filled plane, or with a warning of a field, did no better than predicting no change, and those with a gap of over 6 eV were about 1.2 eV off. The work and the dipole are unchecked. About a fifth of the library was added after this comparison: most of its magnets, ordered alloys and semimetals, every crystal of over 24 atoms, and those with Pr, Nd or a noble gas.", "properties": {"valence offset": {"bar": "missed, with a mean error in a change of 0.92 eV, against a bar of 0.35 and 1.76 for predicting no change", "least_change_taken_as_resolved": "0.95 eV"}, "conduction offset": {"bar": "missed, with a mean error in a change of 0.70 eV, against a bar of 0.35 and 1.42 for predicting no change", "least_change_taken_as_resolved": "0.95 eV"}}}, "known_limit": "Our DFT code often warns that a k-mesh, which is shifted off Γ, lacks the crystal's symmetry. For 107 bulk crystals with that warning, the HSE06 gaps were within 0.1 eV of VASP's. Its effect on the slabs is untested.", "warnings": ["Nothing tests how far the two crystals would react in time, or whether this interface could be grown. Other faces, endings or oxygen contents can give very different values."], "caution": "Some of these results are doubtful; see the notes after them.", "substrate": {"formula": "InSb", "space_group": "F-43m", "lattice_lengths_A": [6.528, 6.528, 6.528], "face": "(111)A", "cells_in_the_ending": 4, "outer_planes_before_relaxing": "In₃, Sb₄ at 0.9 Å", "on_the_relaxed_bare_face": "each element's outermost atom lies at a depth of 0.0 Å for In and 0.0 Å for Sb", "hse06_gap_eV": 0.09, "r2scan_rvv10_gap_without_spin_orbit_coupling_eV": 0.09, "spin_orbit_coupling_included": true, "bare_ionisation_energy_eV": 4.19, "bare_electron_affinity_eV": 4.11}, "film": {"formula": "MoTe2", "space_group": "P6_3/mmc", "lattice_lengths_A": [3.546, 3.546, 14.239], "face": "(0001)", "cells_in_the_ending": 1, "outer_planes_before_relaxing": "Te, Mo at 1.8 Å", "on_the_relaxed_bare_face": "each element's outermost atom lies at a depth of 0.0 Å for Te and 1.8 Å for Mo", "note": "The lattice lengths are the unstrained crystal's, and the bare levels the strained film's.", "hse06_gap_eV": 1.21, "r2scan_rvv10_gap_without_spin_orbit_coupling_eV": 0.9, "spin_orbit_coupling_included": true, "bare_ionisation_energy_eV": 5.07, "bare_electron_affinity_eV": 3.86}, "fit": "7 cells of MoTe₂(0001) on 4 of InSb(111)A, with [1-540] along [10-1], in 73.8 Å² and 132 atoms; the film is strained by −1.6% and −1.6% in the plane and +1.4% along its normal", "values": {"valence_offset_eV": -0.89, "conduction_offset_eV": 0.23, "work_of_separation_J_per_m2": 0.33, "shortest_distance_across_A": 3.54, "interface_dipole_eV": -0.01, "alignment": "straddling (type I), with the lower conduction edge in InSb and the higher valence edge in InSb"}, "standard_errors": {}, "definitions": {"valence_offset_eV": "The film's valence edge less the substrate's.", "conduction_offset_eV": "The film's conduction edge less the substrate's.", "work_of_separation_J_per_m2": "The energy to part the interface into two relaxed slabs, with the film still strained.", "shortest_distance_across_A": "The shortest distance between an atom of the substrate and one of the film.", "interface_dipole_eV": "How far joining raises the film's levels against the substrate's, from where a common vacuum level puts them."}, "search": ["the learned potential PET-MAD, with D3's dispersion, relaxed 32 placings of 2 pairs of endings, and has a work of separation of 0.39 J/m² for this one", "InSb(111)A is made neutral by a partly filled outer plane, and ends, before relaxing and in 4 cells of its face, in In₃, Sb₄ at 0.9 Å", "MoTe₂ ends, before relaxing and in one cell of its face, in Te, Mo at 1.8 Å"], "other_endings": ["in the same DFT with InSb ending in Sb, In₄ at 2.8 Å, which ranks 0.20 J/m² behind: valence offset −0.61 eV, conduction offset +0.51 eV, dipole −0.11 eV and work of separation 0.21 J/m², with a bare ionisation energy of 4.57 eV for InSb and Te–Sb nearest across (its joined cell's furthest atom, of Sb, moved 2.66 Å; less sure, for a rearranged joined cell and a rearranged bare slab)"], "bonding": "shortest distance across 3.54 Å (Te–In, the film's atom first); contacts within 1.17 times their covalent radii and 0.7 Å of both atoms' shortest: none", "structure": {"cell_A": [[9.231, 0.0, 0.0], [-4.616, 7.995, 0.0], [0.0, 0.0, 64.0]], "symbols": "In Sb Sb Sb Sb In In In In Sb Sb Sb Sb In In In In Sb Sb Sb Sb In In In In Sb Sb Sb Sb In In In In Sb Sb Sb Sb In In In In Sb Sb Sb Sb In In In Te Mo Te Te Mo Te Te Mo Te Te Mo Te Te Mo Te Te Mo Te Te Mo Te Te Mo Te Te Mo Te Te Mo Te Te Mo Te Te Mo Te Te Mo Te Te Mo Te Te Mo Te Te Mo Te Te Mo Te Te Mo Te Te Mo Te Te Mo Te Te Mo Te Te Mo Te Te Mo Te Te Mo Te Te Mo Te Te Mo Te Te Mo Te Te Mo Te", "substrate_atoms": 48, "positions_from_the_learned_potential_A": [[9.19, 0.01, 6.9], [4.62, 7.98, 9.84], [-2.29, 3.99, 9.43], [0.0, 7.96, 9.43], [2.29, 4.0, 9.44], [2.42, 1.38, 10.5], [-0.0, 5.32, 10.48], [6.81, 1.38, 10.49], [4.62, 5.19, 10.49], [2.31, 1.33, 13.35], [0.0, 5.33, 13.35], [6.92, 1.33, 13.35], [4.62, 5.33, 13.35], [4.62, 2.66, 14.29], [2.31, 6.66, 14.29], [0.0, 2.66, 14.29], [-2.31, 6.66, 14.29], [4.62, 2.66, 17.12], [2.31, 6.66, 17.12], [0.0, 2.66, 17.12], [-2.31, 6.66, 17.12], [-2.31, 4.0, 18.06], [-4.62, 7.99, 18.06], [2.31, 4.0, 18.06], [0.0, 7.99, 18.06], [-2.31, 4.0, 20.89], [-4.62, 7.99, 20.89], [2.31, 4.0, 20.89], [0.0, 7.99, 20.89], [-0.0, 5.33, 21.83], [2.31, 1.33, 21.83], [4.62, 5.33, 21.83], [6.92, 1.33, 21.83], [-0.01, 5.34, 24.66], [2.29, 1.33, 24.63], [4.6, 5.35, 24.63], [6.92, 1.34, 24.63], [2.3, 6.68, 25.62], [4.61, 2.67, 25.52], [-2.33, 6.67, 25.62], [-0.0, 2.67, 25.62], [2.6, 6.87, 28.44], [4.6, 2.68, 28.36], [-2.66, 6.85, 28.43], [-0.0, 2.31, 28.44], [-2.14, 4.11, 28.66], [-0.03, 7.8, 28.67], [2.12, 4.13, 28.66], [0.64, 3.49, 57.1], [1.3, 1.59, 55.29], [0.64, 3.49, 53.48], [1.3, 1.59, 49.98], [0.64, 3.5, 48.16], [1.3, 1.59, 46.34], [0.64, 3.49, 42.76], [1.3, 1.59, 40.94], [0.64, 3.49, 39.13], [1.3, 1.59, 35.62], [0.64, 3.49, 33.8], [1.32, 1.58, 32.0], [-1.99, 5.77, 57.1], [-1.34, 3.87, 55.29], [-2.0, 5.77, 53.48], [-1.34, 3.88, 49.98], [-2.0, 5.78, 48.16], [-1.34, 3.88, 46.34], [-2.0, 5.78, 42.76], [-1.34, 3.88, 40.94], [-2.0, 5.78, 39.13], [-1.33, 3.88, 35.62], [-1.99, 5.79, 33.8], [-1.35, 3.88, 31.99], [6.58, 2.35, 57.1], [7.23, 0.44, 55.29], [6.58, 2.35, 53.48], [7.24, 0.45, 49.98], [6.58, 2.36, 48.16], [7.23, 0.45, 46.34], [6.57, 2.35, 42.76], [7.23, 0.45, 40.94], [6.57, 2.35, 39.13], [7.24, 0.45, 35.62], [6.59, 2.36, 33.82], [7.25, 0.47, 31.99], [-0.02, 0.06, 57.1], [5.26, 6.15, 55.29], [-0.02, 0.06, 53.48], [5.26, 6.16, 49.98], [-0.02, 0.07, 48.16], [5.26, 6.16, 46.34], [-0.02, 0.07, 42.76], [5.25, 6.16, 40.94], [-0.02, 0.07, 39.13], [5.27, 6.16, 35.62], [-0.01, 0.07, 33.81], [5.24, 6.16, 32.0], [3.94, 4.63, 57.1], [4.6, 2.73, 55.29], [3.94, 4.63, 53.48], [4.6, 2.74, 49.98], [3.94, 4.64, 48.16], [4.6, 2.74, 46.34], [3.94, 4.64, 42.76], [4.59, 2.73, 40.94], [3.94, 4.64, 39.13], [4.6, 2.73, 35.63], [3.94, 4.64, 33.82], [4.6, 2.74, 32.03], [3.28, 1.2, 57.1], [-0.68, 7.3, 55.29], [3.28, 1.2, 53.48], [-0.68, 7.3, 49.98], [3.28, 1.21, 48.16], [-0.68, 7.3, 46.34], [3.28, 1.21, 42.76], [-0.68, 7.3, 40.94], [3.28, 1.21, 39.13], [-0.66, 7.3, 35.62], [3.28, 1.21, 33.82], [-0.66, 7.32, 31.99], [1.3, 6.91, 57.1], [1.96, 5.01, 55.29], [1.3, 6.91, 53.48], [1.96, 5.02, 49.98], [1.3, 6.92, 48.16], [1.96, 5.02, 46.34], [1.3, 6.92, 42.76], [1.96, 5.02, 40.94], [1.3, 6.92, 39.13], [1.96, 5.02, 35.62], [1.32, 6.92, 33.8], [1.97, 5.0, 32.0]], "relaxed_positions_A": [[9.19, 0.01, 6.9], [4.62, 7.98, 9.84], [-2.29, 3.99, 9.43], [0.0, 7.96, 9.43], [2.29, 4.0, 9.44], [2.42, 1.38, 10.5], [-0.0, 5.32, 10.48], [6.81, 1.38, 10.49], [4.62, 5.19, 10.49], [2.31, 1.33, 13.35], [0.0, 5.33, 13.35], [6.92, 1.33, 13.35], [4.62, 5.33, 13.35], [4.62, 2.66, 14.29], [2.31, 6.66, 14.29], [0.0, 2.66, 14.29], [-2.31, 6.66, 14.29], [4.62, 2.66, 17.12], [2.31, 6.66, 17.12], [0.0, 2.66, 17.12], [-2.31, 6.66, 17.12], [-2.31, 4.0, 18.06], [-4.62, 7.99, 18.06], [2.31, 4.0, 18.06], [0.0, 7.99, 18.06], [-2.31, 4.0, 20.89], [-4.62, 7.99, 20.89], [2.31, 4.0, 20.89], [0.0, 7.99, 20.89], [0.0, 5.33, 21.83], [2.31, 1.33, 21.83], [4.62, 5.33, 21.83], [6.92, 1.33, 21.83], [-0.02, 5.35, 24.67], [2.3, 1.34, 24.63], [4.59, 5.34, 24.63], [6.94, 1.35, 24.63], [2.3, 6.69, 25.62], [4.61, 2.67, 25.55], [-2.34, 6.67, 25.62], [0.01, 2.67, 25.63], [2.63, 6.86, 28.46], [4.64, 2.66, 28.4], [-2.73, 6.91, 28.45], [0.01, 2.31, 28.47], [-2.12, 4.16, 28.6], [-0.04, 7.76, 28.61], [2.15, 4.11, 28.6], [0.65, 3.49, 57.18], [1.31, 1.59, 55.38], [0.65, 3.49, 53.56], [1.31, 1.6, 50.06], [0.65, 3.5, 48.24], [1.31, 1.6, 46.43], [0.65, 3.5, 42.84], [1.3, 1.59, 41.02], [0.65, 3.5, 39.21], [1.3, 1.59, 35.69], [0.64, 3.48, 33.87], [1.32, 1.58, 32.06], [-1.99, 5.77, 57.18], [-1.33, 3.87, 55.38], [-1.99, 5.78, 53.56], [-1.33, 3.88, 50.06], [-1.99, 5.78, 48.24], [-1.33, 3.88, 46.43], [-1.99, 5.78, 42.84], [-1.33, 3.88, 41.02], [-1.99, 5.78, 39.21], [-1.34, 3.88, 35.69], [-2.0, 5.79, 33.87], [-1.36, 3.88, 32.06], [6.58, 2.35, 57.18], [7.24, 0.45, 55.38], [6.58, 2.35, 53.56], [7.24, 0.45, 50.06], [6.58, 2.36, 48.24], [7.24, 0.45, 46.43], [6.58, 2.35, 42.84], [7.24, 0.45, 41.02], [6.58, 2.35, 39.21], [7.24, 0.44, 35.69], [6.58, 2.35, 33.89], [7.24, 0.46, 32.05], [-0.01, 0.06, 57.18], [5.26, 6.16, 55.38], [-0.01, 0.06, 53.56], [5.26, 6.16, 50.06], [-0.01, 0.07, 48.24], [5.26, 6.16, 46.43], [-0.01, 0.07, 42.84], [5.26, 6.16, 41.02], [-0.01, 0.07, 39.21], [5.26, 6.16, 35.69], [-0.02, 0.07, 33.87], [5.24, 6.15, 32.06], [3.95, 4.63, 57.18], [4.6, 2.73, 55.38], [3.95, 4.63, 53.56], [4.6, 2.74, 50.06], [3.95, 4.64, 48.24], [4.6, 2.74, 46.43], [3.94, 4.64, 42.84], [4.6, 2.74, 41.02], [3.94, 4.64, 39.21], [4.6, 2.73, 35.71], [3.94, 4.63, 33.89], [4.6, 2.73, 32.1], [3.29, 1.21, 57.18], [-0.67, 7.3, 55.38], [3.29, 1.21, 53.56], [-0.67, 7.31, 50.06], [3.29, 1.22, 48.24], [-0.67, 7.31, 46.43], [3.28, 1.21, 42.84], [-0.67, 7.3, 41.02], [3.28, 1.21, 39.21], [-0.66, 7.29, 35.68], [3.28, 1.21, 33.89], [-0.66, 7.31, 32.06], [1.31, 6.92, 57.18], [1.97, 5.01, 55.38], [1.31, 6.92, 53.56], [1.97, 5.02, 50.06], [1.31, 6.93, 48.24], [1.97, 5.02, 46.43], [1.3, 6.92, 42.84], [1.96, 5.02, 41.02], [1.3, 6.92, 39.21], [1.95, 5.01, 35.69], [1.32, 6.92, 33.86], [1.97, 4.99, 32.06]], "largest_force_eV_per_A": 0.016}, "notes_on_the_results": {"warnings": ["The slab of InSb carries a field, by which its levels are put 0.30 eV lower at the interface than in its middle. The values are less sure for that.", "Alone, the slab of InSb has states deep in its gap, as a face that isn't fully reconstructed does. Its bare levels, the dipole and the work may therefore be far from a real surface's, and so may the line-up where the crystals hardly bond.", "r²SCAN inverts InSb's bands, at least with spin–orbit coupling, so its shifts are those of its p and s levels at Γ, which were told apart once beforehand. Its edges are less sure for that."]}, "run_times": ["structure search with the learned potential PET-MAD and D3 (132 atoms): 163 s on 16 vCPUs (Intel Xeon).", "r²SCAN+rVV10 potentials and edges of a bulk crystal in our DFT code, 2 runs (2 to 6 atoms): 4 to 5 s each on 16 vCPUs (AMD EPYC).", "HSE06 band edges of a bulk crystal in our DFT code, 2 runs (2 to 6 atoms): 6 to 31 s each on 16 vCPUs (AMD EPYC, Intel Xeon).", "r²SCAN+rVV10 relaxation of a slab in our DFT code, 5 runs (48 to 132 atoms): 38 to 539 s each on 16 vCPUs (AMD EPYC).", "r²SCAN+rVV10 single point of a slab in our DFT code, 2 runs (132 atoms): 256 to 293 s each on 60 vCPUs (AMD EPYC, Intel Xeon).", "r²SCAN+rVV10 single point of a slab in our DFT code, 3 runs (48 to 84 atoms): 72 to 142 s each on 16 vCPUs (AMD EPYC)."]}